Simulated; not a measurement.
{"subject": "Diffusion of the O interstitial, at charge -2, along the (-101) twin boundary of HfO2 (monoclinic)", "series": ["Interstitials diffusing along the (-101) twin boundary of HfO2 (monoclinic), in which the moving element or its charge changes", "Diffusion of the O interstitial, at charge -2, along grain boundaries of HfO2 (monoclinic), in which the boundary changes"], "method": "Plane-wave PAW r²SCAN, at a cutoff of 540 eV, with no spin–orbit coupling, zero-point energy, tunnelling or entropy. The periodic cell has 192 sites and one defect, 8.5 Å from its images. Its size is fixed, as are the atoms at its second boundary, 15.9 Å away. The perfect crystal's cell has 240 sites, and meshes that are about as dense. A learned potential proposed the defect's forms and the hops between them, some of several atoms at once, within about 4.5 Å of the boundary. An optimiser of ours then relaxed on r²SCAN's forces the forms that might be lowest, and the forms and saddles of the lowest routes, aiming at 0.03 eV/Å, on 3 k-points and with a Gaussian smearing of 0.01 eV. Those runs had no spin. Hops in which atoms pass from site to site in a ring round the cell were left out. Each relaxed hop was traced from end to end, in steps that move no atom by more than about 0.7 Å, so a short one may have no points but its ends and its top. No frequencies were calculated. Each energy is a single point on 3 k-points, with a search for lower electronic states, extrapolated from a smearing of 0.01 eV. In the hybrids that search is the program's lighter one. The other methods are such single points on r²SCAN's deciding structures, on 3 k-points, scaled to their own volume of HfO2: HSE06 (510 eV, lengths × 1), DD-PBE0 (510 eV, lengths × 1.001) and PBEsol (510 eV, lengths × 0.9974). Lengths, charges and moments are r²SCAN's. DD-PBE0 is a dielectric-dependent hybrid, whose share of exact exchange, 0.22, is one over r²SCAN's electronic permittivity of the host. The cell's charge is fixed, on a uniform background, with no correction for its images. Levels are means over the k-points, counted from the perfect crystal's valence edge. One with little share near the defect is the host's. The cell's charge bends the bands, and so shifts them by tenths of an eV or more. A route is a chain of hops that carries the defect on without end, at least partly along the named direction, and its migration barrier is its highest point over that defect's lowest form. Of the host's atoms only O was sent from site to site, so forms and routes with antisites weren't sought, though any that turned up count. They could raise or lower the barrier. The clean boundary has the crystal's composition, and a strongly bound defect may mean that a real one doesn't. Each migration barrier counts from the lowest state in its own cell, so where the boundary binds the mover it can have a higher one than the crystal and still carry more.", "known_errors": "In random cases with a gap, a second search, twice as hard and on another potential, changed the easiest direction's value by 0.14 eV on average (10% of the mean value), and by over 0.1 eV in 2 of 12, and the other direction's by 0.05 eV on average (3% of the mean value), and by over 0.1 eV in 1 of 10. In tests, mostly of metals' grain boundaries, a new search in a cell of about twice the area changed the easiest direction's value by 0.15 eV on average (8% of the mean value), and by over 0.1 eV in 7 of 12, and the other direction's by 0.13 eV on average (6% of the mean value), and by over 0.1 eV in 3 of 11. One ordered boundary or interface at 0 K isn't a real one, which is more disordered and has many routes.", "lab_check": "This sort missed its lab check, of migration barriers in oxides. The mean error of r²SCAN was 2.69 eV for 6 measured activation energies, none in HfO₂ (75% of their size, with all of ours too low). Differences between movers in one oxide were off by 2.33 eV, or 166% of their measured size. A measured one can include the cost of forming the defect, which a migration barrier doesn't.", "clean_boundary": {"method": "r²SCAN", "crystal": "monoclinic", "disorientation_deg": 180.0, "energy_J_m2": 0.742, "excess_volume_A": 0.06, "roomiest_hole_radius_A": 2.21, "roomiest_hole_radius_in_the_bulk_A": 2.03, "repeat_in_coincidence_cells": 1, "found_by": "A search of 1,630 trials on interatomic potentials, ranked by the learned PET-MAD, varied the grains' slide, the boundary's number of atoms and its repeat, at the crystal's composition. r²SCAN relaxed the lowest candidates, and this is the lowest of those that ended soundly, or the simplest that ties with it."}, "gap_of_the_perfect_crystal_eV": {"r²SCAN": 4.59, "HSE06": 5.68, "DD-PBE0": 6.15, "PBEsol": 4.0}, "doubts": ["Some of these results are doubtful; see the notes after them."], "in_the_perfect_crystal": [{"defect": "the O interstitial", "searched": {"PET-MAD": {"starts": 114, "forms": 6, "paths": 131}, "r²SCAN": {"forms": 1, "paths": 1, "further_tops_looked_at": 2}}, "forms": [{"form": "A", "O_atom_farthest_off_a_site": {"neighbours_A": {"Hf": [2.06, 2.11, 2.18], "O": [2.35, 2.4, 2.53, 2.58, 2.6]}, "next_atom_beyond_those_A": 2.7, "Voronoi_volume_A3": 11.4, "from_the_nearest_O_site_A": 1.44, "Bader_charge_e": -1.31}, "host_atoms_well_off_their_sites": 2, "levels": {"r²SCAN": {"highest_filled": {"eV": 0.46, "share_near_the_defect": 0.81}, "lowest_empty": {"eV": 4.62, "share_near_the_defect": 0.01}}, "HSE06": {"highest_filled": {"eV": 0.46, "share_near_the_defect": 0.82}, "lowest_empty": {"eV": 5.72, "share_near_the_defect": 0.01}}}, "over_the_lowest_form_eV": {"r²SCAN": 0.0}}], "main_hops": [{"hop": 1, "between_forms": ["A", "A"], "atoms_that_move_A": [["O", 1.08], ["O", 1.01]], "O_at_the_top": {"neighbours_A": {"Hf": [2.1, 2.13, 2.15], "O": [2.34, 2.42, 2.61]}, "next_atom_beyond_those_A": 2.65, "Voronoi_volume_A3": 11.8, "Bader_charge_e": -1.33}, "levels": {"r²SCAN": {"highest_filled": {"eV": 0.52, "share_near_the_defect": 0.86}, "lowest_empty": {"eV": 4.62, "share_near_the_defect": 0.03}}, "HSE06": {"highest_filled": {"eV": 0.53, "share_near_the_defect": 0.87}, "lowest_empty": {"eV": 5.72, "share_near_the_defect": 0.03}}}, "top_over_its_two_ends_eV": {"r²SCAN": [0.23, 0.23]}, "top_over_the_lowest_form_eV": {"r²SCAN": 0.23}}], "lowest_route_in_any_direction": {"hops_in_a_repeat": 2, "repeat_A": 5.29, "highest_hop": 1, "migration_barrier_eV": {"r²SCAN": 0.23, "HSE06": 0.24, "DD-PBE0": 0.24, "PBEsol": 0.22}}}], "at_the_boundary": [{"defect": "the O interstitial", "searched": {"PET-MAD": {"starts": 202, "forms": 34, "paths": 266}, "r²SCAN": {"forms": 4, "paths": 4, "further_tops_looked_at": 18}}, "forms": [{"form": "A", "O_atom_farthest_off_a_site": {"height_A": 2.04, "neighbours_A": {"Hf": [2.06, 2.11, 2.24], "O": [2.39, 2.45, 2.51, 2.56, 2.57]}, "next_atom_beyond_those_A": 2.71, "Voronoi_volume_A3": 11.1, "from_the_nearest_O_site_A": 1.89, "Bader_charge_e": -1.31}, "host_atoms_well_off_their_sites": 1, "levels": {"r²SCAN": {"highest_filled": {"eV": 0.76, "share_near_the_defect": 0.83}, "lowest_empty": {"eV": 4.33, "share_near_the_defect": 0.0}}, "HSE06": {"highest_filled": {"eV": 0.82, "share_near_the_defect": 0.83}, "lowest_empty": {"eV": 5.43, "share_near_the_defect": 0.0}}}, "over_the_lowest_form_eV": {"r²SCAN": 0.0}}, {"form": "B", "O_atom_farthest_off_a_site": {"height_A": 1.99, "neighbours_A": {"Hf": [2.28, 2.3, 2.31, 2.32], "O": [2.47, 2.48, 2.53, 2.53, 2.7, 2.71, 2.78, 2.78, 2.81, 2.82]}, "next_atom_beyond_those_A": 3.12, "Voronoi_volume_A3": 11.3, "from_the_nearest_O_site_A": 1.84, "Bader_charge_e": -1.35}, "host_atoms_well_off_their_sites": 2, "levels": {"r²SCAN": {"highest_filled": {"eV": 0.53, "share_near_the_defect": 0.73}, "lowest_empty": {"eV": 4.34, "share_near_the_defect": 0.0}}, "HSE06": {"highest_filled": {"eV": 0.56, "share_near_the_defect": 0.71}, "lowest_empty": {"eV": 5.44, "share_near_the_defect": 0.0}}}, "over_the_lowest_form_eV": {"r²SCAN": 0.05}}, {"form": "C", "O_atom_farthest_off_a_site": {"height_A": 2.0, "neighbours_A": {"Hf": [2.07, 2.08, 2.25], "O": [2.39, 2.43, 2.54]}, "next_atom_beyond_those_A": 2.62, "Voronoi_volume_A3": 11.6, "from_the_nearest_O_site_A": 1.79, "Bader_charge_e": -1.32}, "host_atoms_well_off_their_sites": 2, "levels": {"r²SCAN": {"highest_filled": {"eV": 0.73, "share_near_the_defect": 0.81}, "lowest_empty": {"eV": 4.37, "share_near_the_defect": 0.0}}}, "over_the_lowest_form_eV": {"r²SCAN": 0.36}}, {"form": "D", "O_atom_farthest_off_a_site": {"height_A": 3.98, "neighbours_A": {"Hf": [2.07, 2.14, 2.17], "O": [2.36, 2.38, 2.48, 2.6, 2.61]}, "next_atom_beyond_those_A": 2.76, "Voronoi_volume_A3": 11.3, "from_the_nearest_O_site_A": 1.51, "Bader_charge_e": -1.32}, "host_atoms_well_off_their_sites": 2, "levels": {"r²SCAN": {"highest_filled": {"eV": 0.99, "share_near_the_defect": 0.83}, "lowest_empty": {"eV": 4.36, "share_near_the_defect": 0.0}}}, "over_the_lowest_form_eV": {"r²SCAN": 1.55}}], "main_hops": [{"hop": 1, "between_forms": ["A", "B"], "atoms_that_move_A": [["Hf", 0.72]], "Hf_at_the_top": {"height_A": 2.01, "neighbours_A": {"O": [2.04, 2.09, 2.13, 2.2, 2.2, 2.21]}, "next_atom_beyond_those_A": 2.69, "Voronoi_volume_A3": 9.8, "Bader_charge_e": 2.75}, "levels": {"r²SCAN": {"highest_filled": {"eV": 0.68, "share_near_the_defect": 0.83}, "lowest_empty": {"eV": 4.33, "share_near_the_defect": 0.0}}}, "top_over_its_two_ends_eV": {"r²SCAN": [0.36, 0.31]}, "top_over_the_lowest_form_eV": {"r²SCAN": 0.36}}, {"hop": 2, "between_forms": ["A", "B"], "atoms_that_move_A": [["O", 1.77], ["O", 1.69], ["O", 1.39]], "O_at_the_top": {"height_A": 1.7, "neighbours_A": {"Hf": [2.01, 2.11]}, "next_atom_beyond_those_A": 2.48, "Voronoi_volume_A3": 12.2, "Bader_charge_e": -1.33}, "levels": {"r²SCAN": {"highest_filled": {"eV": 0.7, "share_near_the_defect": 0.92}, "lowest_empty": {"eV": 4.38, "share_near_the_defect": 0.0}}, "HSE06": {"highest_filled": {"eV": 0.75, "share_near_the_defect": 0.93}, "lowest_empty": {"eV": 5.47, "share_near_the_defect": 0.0}}}, "top_over_its_two_ends_eV": {"r²SCAN": [1.12, 1.07]}, "top_over_the_lowest_form_eV": {"r²SCAN": 1.12}}, {"hop": 3, "between_forms": ["A", "A"], "atoms_that_move_A": [["O", 2.52], ["O", 2.26], ["O", 2.06]], "O_at_the_top": {"height_A": 0.11, "neighbours_A": {"Hf": [2.02, 2.11]}, "next_atom_beyond_those_A": 2.38, "Voronoi_volume_A3": 11.4, "Bader_charge_e": -1.32}, "levels": {"r²SCAN": {"highest_filled": {"eV": 1.09, "share_near_the_defect": 0.95}, "lowest_empty": {"eV": 4.34, "share_near_the_defect": 0.0}}, "HSE06": {"highest_filled": {"eV": 1.15, "share_near_the_defect": 0.95}, "lowest_empty": {"eV": 5.43, "share_near_the_defect": 0.0}}}, "top_over_its_two_ends_eV": {"r²SCAN": [1.72, 1.72]}, "top_over_the_lowest_form_eV": {"r²SCAN": 1.72}}], "lowest_route_along_[010]": {"hops_in_a_repeat": 1, "repeat_A": {"[010]": 5.18, "[-10-1]": 0.0}, "highest_hop": 3, "migration_barrier_eV": {"r²SCAN": 1.72, "HSE06": 1.73, "DD-PBE0": 1.72, "PBEsol": 1.61}}, "lowest_route_along_[-10-1]": {"hops_in_a_repeat": 4, "repeat_A": {"[010]": 0.0, "[-10-1]": 6.73}, "highest_hop": 2, "migration_barrier_eV": {"r²SCAN": 1.12, "HSE06": 1.12, "DD-PBE0": 1.11, "PBEsol": 1.09}}}], "result": {"in the perfect crystal": {"migration_barrier_eV": {"r²SCAN": 0.23, "HSE06": 0.24, "DD-PBE0": 0.24, "PBEsol": 0.22}}, "along [010]": {"migration_barrier_eV": {"r²SCAN": 1.72, "HSE06": 1.73, "DD-PBE0": 1.72, "PBEsol": 1.61}}, "along [-10-1]": {"migration_barrier_eV": {"r²SCAN": 1.12, "HSE06": 1.12, "DD-PBE0": 1.11, "PBEsol": 1.09}}, "easiest_direction_less_the_perfect_crystal_eV": {"r²SCAN": 0.9, "HSE06": 0.88, "DD-PBE0": 0.88, "PBEsol": 0.87}, "agreement": "The methods agree on the sign. In r²SCAN, HSE06, DD-PBE0 and PBEsol the migration barrier is higher along the boundary. They span 0.03 eV, or 3% of the largest. A charged cell gives no segregation energy, so this doesn't say whether the boundary carries more or less than the crystal. A barrier can be higher only because the defect is bound.", "log10_rates": {"about": "The common logarithm of (kT/h) exp(−E/kT), per second, with that migration barrier as E. The prefactor is assumed, and entropies and correlation are left out, so it may be off by a few powers of ten. It's for a defect that is already there.", "at_400_C": {"easiest direction": {"r²SCAN": 4.8, "HSE06": 4.8, "DD-PBE0": 4.8, "PBEsol": 5.0, "spread": 0.2}, "perfect crystal": {"r²SCAN": 11.4, "HSE06": 11.4, "DD-PBE0": 11.4, "PBEsol": 11.5, "spread": 0.1}}, "at_1000_C": {"easiest direction": {"r²SCAN": 9.0, "HSE06": 9.0, "DD-PBE0": 9.0, "PBEsol": 9.1, "spread": 0.1}, "perfect crystal": {"r²SCAN": 12.5, "HSE06": 12.5, "DD-PBE0": 12.5, "PBEsol": 12.6, "spread": 0.1}}}}, "structures": {"of": "the O interstitial, at the boundary, relaxed in r²SCAN", "cell_A": [[5.1817, 6.7285, 0.0], [-5.1817, 6.7285, 0.0], [-0.0167, 0.0, 31.8787]], "boundary_at_z_A": 15.94, "symbols": "Hf Hf Hf Hf Hf Hf Hf Hf O O O O O O O O O O O O O O O O Hf Hf Hf Hf Hf Hf Hf Hf Hf Hf Hf Hf Hf Hf Hf Hf Hf Hf Hf Hf Hf Hf Hf Hf Hf Hf Hf Hf Hf Hf Hf Hf Hf Hf Hf Hf Hf Hf Hf Hf Hf Hf Hf Hf Hf Hf Hf Hf Hf Hf Hf Hf Hf Hf Hf Hf O O O O O O O O O O O O O O O O O O O O O O O O O O O O O O O O O O O O O O O O O O O O O O O O O O O O O O O O O O O O O O O O O O O O O O O O O O O O O O O O O O O O O O O O O O O O O O O O O O O O O O O O O O O O O O O O O", "lowest_form_A": [[0.21, 5.35, 0.28], [2.77, 0.28, 1.68], [2.4, 3.64, 30.2], [4.97, 1.99, 31.6], [0.21, 12.08, 0.28], [2.77, 7.01, 1.68], [2.4, 10.37, 30.2], [4.97, 8.72, 31.6], [1.34, 3.4, 0.32], [1.04, 0.57, 0.55], [3.63, 2.12, 1.24], [3.86, 5.07, 1.89], [1.31, 1.71, 29.99], [1.54, 5.49, 30.64], [4.13, 3.94, 31.33], [3.83, 0.04, 31.56], [1.34, 10.13, 0.32], [1.04, 7.3, 0.55], [3.63, 8.85, 1.24], [3.86, 11.8, 1.89], [1.31, 8.43, 29.99], [1.54, 12.22, 30.64], [4.13, 10.67, 31.33], [3.83, 6.77, 31.56], [2.44, 3.5, 2.28], [4.96, 5.28, 3.75], [0.22, 1.76, 4.28], [2.82, 3.51, 5.74], [2.39, 0.02, 6.28], [4.97, 1.76, 7.72], [0.22, 5.0, 8.26], [2.86, 6.73, 9.77], [2.41, 3.27, 10.26], [4.97, 4.97, 11.88], [0.26, 1.53, 12.23], [2.88, 3.36, 13.7], [2.38, 6.52, 14.15], [4.94, 1.36, 15.68], [0.23, 4.74, 16.21], [2.74, 3.07, 17.65], [2.43, 6.6, 18.13], [4.97, 4.82, 19.57], [0.18, 1.61, 20.15], [2.79, 6.58, 21.6], [2.37, 3.36, 22.14], [4.95, 1.61, 23.61], [0.2, 5.11, 24.15], [2.78, 3.37, 25.6], [2.37, 0.13, 26.15], [4.95, 5.12, 27.61], [0.21, 1.9, 28.14], [2.74, 0.13, 29.62], [2.44, 10.22, 2.28], [4.96, 12.0, 3.75], [0.22, 8.49, 4.27], [2.8, 10.24, 5.74], [2.39, 6.75, 6.29], [4.97, 8.49, 7.73], [0.21, 11.72, 8.31], [2.8, 13.47, 9.7], [2.4, 9.98, 10.25], [4.98, 11.73, 11.68], [0.19, 8.26, 12.23], [2.76, 10.0, 13.67], [2.46, 13.25, 14.25], [4.99, 8.12, 15.63], [0.08, 11.39, 15.86], [2.72, 9.84, 17.54], [2.37, 13.28, 18.12], [4.94, 11.56, 19.63], [0.21, 8.32, 20.15], [2.78, 13.32, 21.6], [2.35, 10.08, 22.15], [4.95, 8.34, 23.61], [0.2, 11.84, 24.15], [2.78, 10.1, 25.6], [2.37, 6.86, 26.15], [4.96, 11.85, 27.61], [0.21, 8.63, 28.14], [2.74, 6.86, 29.62], [1.33, 5.33, 2.09], [1.69, 1.62, 2.84], [4.26, 0.45, 3.17], [3.92, 3.28, 3.84], [1.27, 3.74, 4.1], [0.94, 6.56, 4.83], [3.5, 5.43, 5.13], [3.86, 1.52, 5.85], [1.34, 1.99, 6.1], [1.71, 4.8, 6.84], [4.32, 3.69, 7.08], [3.92, 6.49, 7.85], [1.25, 0.24, 8.09], [0.88, 3.06, 8.85], [3.44, 1.95, 9.02], [3.88, 4.75, 9.85], [1.35, 5.23, 10.07], [1.74, 1.32, 10.83], [4.32, 0.22, 11.01], [3.88, 2.97, 11.75], [1.26, 3.48, 12.08], [0.73, 6.34, 12.85], [3.14, 5.35, 12.71], [3.88, 1.4, 13.84], [1.37, 1.73, 14.07], [1.63, 4.66, 14.74], [4.05, 6.2, 15.32], [3.66, 3.19, 15.82], [1.29, 6.71, 16.32], [0.99, 2.8, 16.54], [3.64, 1.16, 17.24], [3.83, 5.03, 17.8], [1.3, 4.75, 18.06], [1.65, 1.68, 18.78], [4.21, 2.9, 19.14], [3.91, 0.06, 19.8], [1.27, 6.35, 20.04], [0.92, 3.52, 20.75], [3.5, 4.67, 21.07], [3.82, 1.83, 21.8], [1.29, 1.37, 22.02], [1.68, 5.28, 22.77], [4.26, 6.41, 23.05], [3.92, 3.59, 23.8], [1.26, 3.12, 24.01], [0.88, 0.31, 24.77], [3.48, 1.44, 25.04], [3.83, 5.35, 25.78], [1.31, 4.88, 26.01], [1.66, 2.05, 26.73], [4.22, 3.2, 27.06], [3.9, 0.37, 27.77], [1.25, 6.64, 28.04], [0.92, 3.81, 28.7], [3.48, 4.99, 29.04], [3.85, 1.97, 29.78], [1.33, 12.06, 2.09], [1.7, 8.35, 2.84], [4.26, 7.18, 3.17], [3.92, 10.01, 3.84], [1.27, 10.47, 4.1], [0.94, 13.29, 4.82], [3.49, 12.16, 5.13], [3.86, 8.25, 5.86], [1.34, 8.72, 6.09], [1.7, 11.54, 6.86], [4.31, 10.42, 7.08], [3.92, 13.22, 7.84], [1.25, 6.97, 8.08], [0.89, 9.77, 8.86], [3.46, 8.66, 9.06], [3.86, 11.48, 9.81], [1.36, 11.95, 10.1], [1.74, 8.02, 10.86], [4.4, 6.94, 11.04], [3.94, 9.75, 11.8], [1.32, 10.17, 12.05], [0.91, 13.05, 12.87], [3.42, 11.88, 12.98], [3.9, 8.18, 13.8], [1.37, 8.41, 14.03], [1.86, 11.4, 14.88], [4.19, 12.87, 15.35], [3.89, 10.04, 15.59], [1.28, 13.44, 16.25], [1.02, 9.5, 16.42], [3.62, 7.98, 17.16], [3.84, 11.74, 17.8], [1.29, 11.44, 18.02], [1.67, 8.47, 18.76], [4.2, 9.65, 19.12], [3.92, 6.81, 19.77], [1.26, 13.04, 20.06], [0.91, 10.24, 20.75], [3.5, 11.39, 21.1], [3.82, 8.56, 21.8], [1.3, 8.09, 22.03], [1.68, 12.01, 22.78], [4.26, 13.14, 23.05], [3.92, 10.32, 23.8], [1.25, 9.84, 24.02], [0.88, 7.03, 24.77], [3.48, 8.16, 25.04], [3.83, 12.08, 25.78], [1.31, 11.6, 26.02], [1.66, 8.78, 26.73], [4.22, 9.93, 27.06], [3.9, 7.1, 27.78], [1.25, 13.37, 28.04], [0.92, 10.54, 28.7], [3.48, 11.72, 29.04], [3.85, 8.7, 29.78], [4.82, 4.02, 13.9]], "top_of_the_easiest_route_A": [[0.21, 5.35, 0.28], [2.77, 0.28, 1.68], [2.4, 3.64, 30.2], [4.97, 1.99, 31.6], [0.21, 12.08, 0.28], [2.77, 7.01, 1.68], [2.4, 10.37, 30.2], [4.97, 8.72, 31.6], [1.34, 3.4, 0.32], [1.04, 0.57, 0.55], [3.63, 2.12, 1.24], [3.86, 5.07, 1.89], [1.31, 1.71, 29.99], [1.54, 5.49, 30.64], [4.13, 3.94, 31.33], [3.83, 0.04, 31.56], [1.34, 10.13, 0.32], [1.04, 7.3, 0.55], [3.63, 8.85, 1.24], [3.86, 11.8, 1.89], [1.31, 8.43, 29.99], [1.54, 12.22, 30.64], [4.13, 10.67, 31.33], [3.83, 6.77, 31.56], [2.44, 3.5, 2.27], [4.96, 5.28, 3.74], [0.22, 1.77, 4.27], [2.81, 3.52, 5.73], [2.39, 0.03, 6.28], [4.96, 1.78, 7.72], [0.22, 5.01, 8.26], [2.83, 6.76, 9.74], [2.4, 3.28, 10.28], [4.94, 5.0, 11.8], [0.23, 1.55, 12.22], [2.88, 3.31, 13.78], [2.38, 6.53, 14.22], [4.98, 1.51, 15.69], [0.2, 4.77, 16.2], [2.64, 3.11, 17.76], [2.44, 6.61, 18.12], [5.0, 4.87, 19.6], [0.26, 1.52, 20.15], [2.78, 6.59, 21.58], [2.41, 3.36, 22.14], [4.96, 1.58, 23.58], [0.2, 5.09, 24.14], [2.79, 3.36, 25.6], [2.37, 0.12, 26.14], [4.96, 5.11, 27.61], [0.21, 1.9, 28.13], [2.74, 0.13, 29.61], [2.44, 10.23, 2.27], [4.96, 12.01, 3.74], [0.22, 8.49, 4.27], [2.8, 10.25, 5.73], [2.39, 6.76, 6.28], [4.97, 8.51, 7.73], [0.21, 11.74, 8.29], [2.81, 13.49, 9.71], [2.39, 10.0, 10.26], [4.99, 11.75, 11.69], [0.2, 8.27, 12.26], [2.76, 10.03, 13.69], [2.42, 13.3, 14.22], [4.96, 8.18, 15.61], [0.19, 11.51, 16.01], [2.74, 9.83, 17.66], [2.74, 13.32, 17.72], [4.95, 11.5, 19.7], [0.09, 8.31, 20.02], [2.75, 13.28, 21.62], [2.32, 10.02, 22.13], [4.96, 8.33, 23.61], [0.2, 11.83, 24.14], [2.78, 10.09, 25.59], [2.37, 6.85, 26.15], [4.96, 11.84, 27.61], [0.21, 8.63, 28.14], [2.74, 6.86, 29.61], [1.33, 5.33, 2.09], [1.7, 1.63, 2.84], [4.26, 0.45, 3.18], [3.92, 3.29, 3.84], [1.27, 3.75, 4.1], [0.94, 6.57, 4.83], [3.5, 5.44, 5.13], [3.86, 1.54, 5.86], [1.34, 2.0, 6.1], [1.71, 4.82, 6.85], [4.31, 3.71, 7.09], [3.92, 6.51, 7.86], [1.25, 0.26, 8.08], [0.88, 3.08, 8.86], [3.45, 1.96, 9.05], [3.88, 4.77, 9.85], [1.35, 5.25, 10.07], [1.73, 1.33, 10.83], [4.32, 0.23, 11.03], [3.9, 3.01, 11.8], [1.24, 3.49, 12.06], [0.82, 6.34, 12.82], [3.25, 5.27, 12.85], [3.89, 1.3, 13.79], [1.34, 1.76, 14.05], [1.61, 4.62, 14.74], [4.09, 6.22, 15.33], [3.31, 2.78, 15.94], [1.29, 6.7, 16.18], [0.81, 2.85, 16.67], [4.27, 1.16, 17.64], [3.89, 5.03, 17.74], [1.36, 4.8, 17.99], [1.73, 1.45, 18.67], [4.06, 3.01, 19.27], [3.86, -0.05, 19.86], [1.26, 6.32, 19.98], [1.09, 3.45, 20.58], [3.56, 4.72, 21.13], [3.83, 1.81, 21.79], [1.32, 1.41, 22.06], [1.62, 5.26, 22.69], [4.23, 6.41, 23.09], [3.92, 3.58, 23.79], [1.28, 3.13, 24.01], [0.9, 0.3, 24.76], [3.5, 1.43, 25.06], [3.83, 5.33, 25.79], [1.3, 4.86, 26.02], [1.66, 2.04, 26.73], [4.22, 3.19, 27.08], [3.9, 0.37, 27.78], [1.25, 6.63, 28.04], [0.92, 3.8, 28.7], [3.48, 4.99, 29.04], [3.85, 1.96, 29.79], [1.33, 12.06, 2.09], [1.7, 8.36, 2.84], [4.26, 7.18, 3.18], [3.92, 10.02, 3.84], [1.27, 10.48, 4.1], [0.94, 13.3, 4.83], [3.49, 12.17, 5.13], [3.86, 8.26, 5.86], [1.34, 8.73, 6.1], [1.7, 11.55, 6.86], [4.32, 10.43, 7.08], [3.92, 13.24, 7.84], [1.25, 6.99, 8.08], [0.88, 9.8, 8.86], [3.46, 8.69, 9.06], [3.86, 11.5, 9.82], [1.35, 11.97, 10.09], [1.73, 8.06, 10.85], [4.35, 6.96, 11.04], [3.91, 9.78, 11.81], [1.28, 10.23, 12.08], [0.88, 13.06, 12.84], [3.52, 11.92, 13.08], [3.87, 8.18, 13.78], [1.38, 8.43, 14.06], [1.83, 11.45, 14.84], [3.88, 13.04, 15.74], [3.89, 10.11, 15.5], [1.3, 13.53, 16.16], [1.0, 9.61, 16.51], [3.54, 8.02, 17.08], [3.96, 11.63, 17.86], [1.4, 11.59, 18.02], [1.7, 8.48, 18.78], [4.24, 9.58, 19.17], [3.88, 6.81, 19.69], [1.11, 13.02, 20.34], [0.93, 10.21, 20.68], [3.56, 11.32, 21.16], [3.84, 8.52, 21.78], [1.27, 8.06, 21.98], [1.69, 11.94, 22.81], [4.23, 13.12, 23.09], [3.93, 10.28, 23.81], [1.26, 9.79, 24.02], [0.91, 7.01, 24.74], [3.5, 8.15, 25.07], [3.83, 12.06, 25.78], [1.3, 11.59, 26.01], [1.66, 8.77, 26.73], [4.22, 9.92, 27.08], [3.91, 7.1, 27.78], [1.26, 13.36, 28.03], [0.93, 10.53, 28.7], [3.48, 11.72, 29.04], [3.85, 8.69, 29.79], [4.76, 3.76, 14.32]]}, "notes_on_the_results": {"doubts": ["For the O interstitial, at the boundary: its highest hop along [010] moves 3 atoms at once, by 6.8 Å in all, in a cell only 8.5 Å wide, so its barrier may depend on that width."]}, "run_times": ["search for forms and paths on the learned potential PET-MAD (193 atoms): 5,301 s on 16 vCPUs (AMD EPYC).", "r²SCAN relaxations of forms, paths and saddles in the DFT code, 50 runs (193 atoms): 23 to 180 s each on one H100.", "search for forms and paths on the learned potential PET-MAD, 10 runs (193 to 241 atoms): 2 to 6,383 s each on 8 vCPUs (AMD EPYC, Intel Xeon).", "r²SCAN single point, with a search for lower electronic states, in the DFT code, 11 runs (192 to 241 atoms): 26 to 34 s each on one H100.", "HSE06 stresses of the perfect crystal, for its lattice, in the DFT code (12 atoms): 42 s on 16 vCPUs (AMD EPYC).", "HSE06 single point, with a search for lower electronic states, in the DFT code, 6 runs (193 to 241 atoms): 76 to 92 s each on one H100.", "r²SCAN electronic permittivity of the perfect crystal (12 atoms): 29 s on 16 vCPUs (AMD EPYC).", "DD-PBE0 stresses of the perfect crystal, for its lattice, in the DFT code (12 atoms): 34 s on 16 vCPUs (AMD EPYC).", "DD-PBE0 single point, with a search for lower electronic states, in the DFT code, 6 runs (193 to 241 atoms): 89 to 108 s each on one H100.", "PBEsol stresses of the perfect crystal, for its lattice, in the DFT code (12 atoms): 10 s on 16 vCPUs (AMD EPYC).", "PBEsol single point, with a search for lower electronic states, in the DFT code, 7 runs (192 to 241 atoms): 16 to 22 s each on one H100.", "HSE06 single point, with a search for lower electronic states, in the DFT code, 2 runs (192 to 240 atoms): 72 to 86 s each on one H200.", "DD-PBE0 single point, with a search for lower electronic states, in the DFT code, 2 runs (192 to 240 atoms): 82 to 99 s each on one H200.", "r²SCAN band edges of the perfect crystal (12 atoms): 5 s on 16 vCPUs (AMD EPYC).", "HSE06 band edges of the perfect crystal (12 atoms): 14 s on 16 vCPUs (AMD EPYC).", "DD-PBE0 band edges of the perfect crystal (12 atoms): 16 s on 16 vCPUs (AMD EPYC).", "PBEsol band edges of the perfect crystal (12 atoms): 4 s on 16 vCPUs (AMD EPYC).", "r²SCAN relaxations of forms, paths and saddles in the DFT code, 34 runs (241 atoms): 100 to 4,130 s each on 16 vCPUs (AMD EPYC, Intel Xeon).", "PBEsol single point, with a search for lower electronic states, in the DFT code (240 atoms): 21 s on one H200."]}